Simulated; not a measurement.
{"material": "F-43m BeSe(100) on P4₂/mnm RuIn₃(100)", "family": "junctions of semiconductors and insulators", "design": {"substrate": "RuIn3", "film": "BeSe", "fit": 1}, "method": "One abrupt interface between two stoichiometric slabs in vacuum, at 0 K, with the film strained to the substrate. Indices are on the axes of each space group's standard setting. Each crystal was relaxed beforehand in r²SCAN+rVV10 in VASP. The learned potential PET-MAD ranked its faces and endings, and with D3 chose the arrangement, and but for magnetic metals and some other magnets set the film's thinning and inner displacements and each slab's far face, which DFT holds as they are. r²SCAN+rVV10 in our DFT code (PAW, 480 eV, dipole correction) relaxed up to 6 Å on each side of the interface, and the same atoms of each slab alone, for up to three pairs of endings. The values are those of the pair with the highest work of separation less the cost of its two cuts, which is the potential's less what the bare slabs gain in DFT. Band edges are those of the unstrained bulk crystals in HSE06, plus any spin–orbit shift from r²SCAN in VASP, lined up by the atoms' potentials in each slab's middle, and followed to the interface along any field there.", "check_against_measurements": {"summary": "The valence offsets were compared with published measurements on 103 pairs, whatever face was measured, and the conduction offsets on 40, many of them derived from measured gaps. They were 0.91 and 0.93 eV off (root mean square). Half of the valence offsets were within 0.38 eV, but 19 missed by over 1 eV, and the worst by 3.9 eV. Sorted afterwards, those with a face that is said to be made neutral by a partly filled plane, or with a warning of a field, did no better than predicting no change, and those with a gap of over 6 eV were about 1.2 eV off. The work and the dipole are unchecked. About a fifth of the library was added after this comparison: most of its magnets, ordered alloys and semimetals, every crystal of over 24 atoms, and those with Pr, Nd or a noble gas.", "properties": {"valence offset": {"bar": "missed, with a mean error in a change of 0.92 eV, against a bar of 0.35 and 1.76 for predicting no change", "least_change_taken_as_resolved": "0.95 eV"}, "conduction offset": {"bar": "missed, with a mean error in a change of 0.70 eV, against a bar of 0.35 and 1.42 for predicting no change", "least_change_taken_as_resolved": "0.95 eV"}}}, "known_limit": "Our DFT code often warns that a k-mesh, which is shifted off Γ, lacks the crystal's symmetry. For 107 bulk crystals with that warning, the HSE06 gaps were within 0.1 eV of VASP's. Its effect on the slabs is untested.", "warnings": ["Nothing tests how far the two crystals would react in time, or whether this interface could be grown. Other faces, endings or oxygen contents can give very different values."], "caution": "Some of these results are doubtful; see the notes after them.", "substrate": {"formula": "RuIn3", "space_group": "P4_2/mnm", "lattice_lengths_A": [7.008, 7.008, 7.279], "face": "(100)", "cells_in_the_ending": 1, "outer_planes_before_relaxing": "In, RuIn₂ at 1.1 Å, RuIn₂ at 2.4 Å (the cut goes through a plane of In₂, and leaves it partly filled, with In)", "on_the_relaxed_bare_face": "each element's outermost atom lies at a depth of 0.0 Å for In and 1.1 Å for Ru", "hse06_gap_eV": 0.56, "r2scan_rvv10_gap_without_spin_orbit_coupling_eV": 0.38, "spin_orbit_coupling_included": true, "bare_ionisation_energy_eV": 4.47, "bare_electron_affinity_eV": 3.92}, "film": {"formula": "BeSe", "space_group": "F-43m", "lattice_lengths_A": [5.156, 5.156, 5.156], "face": "(100)", "cells_in_the_ending": 2, "outer_planes_before_relaxing": "Be, Se₂ at 1.3 Å, Be₂ at 2.6 Å", "on_the_relaxed_bare_face": "each element's outermost atom lies at a depth of 0.0 Å for Be and 0.2 Å for Se", "note": "The lattice lengths are the unstrained crystal's, and the bare levels the strained film's.", "hse06_gap_eV": 3.34, "r2scan_rvv10_gap_without_spin_orbit_coupling_eV": 3.06, "spin_orbit_coupling_included": true, "bare_ionisation_energy_eV": 5.78, "bare_electron_affinity_eV": 2.45}, "fit": "4 cells of BeSe(100) on 1 of RuIn₃(100), with [01-1] along [010], in 51.0 Å² and 112 atoms; the film is strained by −0.2% and −3.9% in the plane and +1.6% along its normal", "values": {"valence_offset_eV": -1.06, "conduction_offset_eV": 1.72, "work_of_separation_J_per_m2": 1.23, "shortest_distance_across_A": 2.17, "interface_dipole_eV": 0.25, "alignment": "straddling (type I), with the lower conduction edge in RuIn₃ and the higher valence edge in RuIn₃"}, "standard_errors": {}, "definitions": {"valence_offset_eV": "The film's valence edge less the substrate's.", "conduction_offset_eV": "The film's conduction edge less the substrate's.", "work_of_separation_J_per_m2": "The energy to part the interface into two relaxed slabs, with the film still strained.", "shortest_distance_across_A": "The shortest distance between an atom of the substrate and one of the film.", "interface_dipole_eV": "How far joining raises the film's levels against the substrate's, from where a common vacuum level puts them."}, "search": ["the learned potential PET-MAD, with D3's dispersion, relaxed 32 placings of 2 pairs of endings, and has a work of separation of 1.20 J/m² for this one", "RuIn₃ ends, before relaxing and in one cell of its face, in In, RuIn₂ at 1.1 Å, RuIn₂ at 2.4 Å (the cut goes through a plane of In₂, and leaves it partly filled, with In)", "BeSe(100) is made neutral by a partly filled outer plane, and ends, before relaxing and in 2 cells of its face, in Be, Se₂ at 1.3 Å, Be₂ at 2.6 Å"], "other_endings": ["in the same DFT with BeSe ending in Se, Be₂ at 1.3 Å, Se₂ at 2.6 Å, which ranks 0.14 J/m² behind: valence offset −1.06 eV, conduction offset +1.72 eV, dipole +2.06 eV and work of separation 1.15 J/m², with a bare ionisation energy of 7.59 eV for BeSe and Be–Ru nearest across (its joined cell's furthest atom, of Se, moved 0.46 Å; less sure, for next to no gap in the joined cell, states deep in a bare slab's gap and a rearranged bare slab)"], "bonding": "shortest distance across 2.17 Å (Be–Ru, the film's atom first); contacts within 1.17 times their covalent radii and 0.7 Å of both atoms' shortest: Be–Ru 3.9 per nm² at 2.17–2.37 Å, Be–In 3.9 per nm² at 2.55–2.58 Å, Se–Ru 2.0 per nm² at 2.60 Å, Se–In 3.9 per nm² at 2.67–2.73 Å", "structure": {"cell_A": [[7.008, 0.0, 0.0], [0.0, 7.279, 0.0], [0.0, 0.0, 56.0]], "symbols": "In In In Ru Ru In In In In In In Ru Ru In In In In In In Ru Ru In In In In In In Ru Ru In In In In In In Ru Ru In In In In In In Ru Ru In In In In In In Ru Ru In In In Be Se Se Be Be Se Se Be Be Se Se Be Be Se Se Be Be Se Se Be Be Se Se Be Be Se Se Be Be Se Se Be Be Se Se Be Be Se Se Be Be Se Se Be Be Se Se Be Be Se Se Be Be Se Se Be", "substrate_atoms": 56, "positions_from_the_learned_potential_A": [[6.76, 3.64, 7.1], [2.44, 1.85, 8.25], [2.44, 5.42, 8.25], [4.46, 3.64, 8.37], [1.14, 7.28, 9.66], [5.97, 5.62, 9.37], [5.97, 1.66, 9.37], [3.54, 7.28, 10.68], [3.5, 3.64, 10.71], [1.05, 1.76, 11.74], [1.06, 5.52, 11.74], [5.92, 0.0, 11.78], [2.41, 3.64, 13.08], [4.59, 5.36, 13.08], [4.59, 1.92, 13.08], [0.0, 3.64, 14.17], [0.0, 0.0, 14.17], [2.42, 1.92, 15.26], [2.42, 5.36, 15.26], [4.6, 3.64, 15.26], [1.09, 0.0, 16.58], [5.92, 5.56, 16.59], [5.92, 1.72, 16.59], [3.5, 0.0, 17.68], [3.5, 3.64, 17.68], [1.09, 1.72, 18.76], [1.09, 5.56, 18.76], [5.92, 0.0, 18.77], [2.41, 3.64, 20.09], [4.59, 5.36, 20.09], [4.59, 1.92, 20.09], [0.0, 3.64, 21.18], [0.0, 0.0, 21.18], [2.42, 1.92, 22.27], [2.42, 5.36, 22.27], [4.6, 3.64, 22.27], [1.09, 0.0, 23.59], [5.92, 5.56, 23.59], [5.92, 1.72, 23.59], [3.5, 0.0, 24.68], [3.5, 3.64, 24.68], [1.09, 1.72, 25.77], [1.09, 5.56, 25.77], [5.92, 0.0, 25.77], [2.43, 3.63, 27.08], [4.7, 5.28, 27.07], [4.52, 1.87, 27.17], [0.04, 3.58, 28.25], [0.03, 0.06, 28.09], [2.52, 1.89, 29.63], [2.47, 5.71, 28.83], [4.57, 3.63, 29.48], [0.97, 7.18, 30.53], [5.86, 5.68, 30.41], [5.97, 1.63, 30.53], [2.36, 4.57, 31.34], [4.0, 5.66, 48.9], [3.99, 0.37, 48.87], [0.48, 0.02, 48.87], [5.74, 0.19, 47.49], [2.24, 0.19, 47.49], [2.24, 5.65, 46.18], [2.23, 2.01, 46.18], [3.99, 5.66, 44.85], [3.99, 2.02, 44.86], [3.99, 0.2, 43.58], [0.48, 0.2, 43.58], [5.74, 0.2, 42.25], [2.23, 0.2, 42.25], [2.23, 5.66, 40.96], [2.23, 2.02, 40.96], [3.99, 5.66, 39.63], [3.99, 2.02, 39.63], [3.99, 0.2, 38.34], [0.48, 0.2, 38.34], [5.75, 0.21, 37.03], [2.21, 0.19, 37.02], [2.21, 5.66, 35.72], [2.19, 2.0, 35.72], [4.02, 5.78, 34.5], [3.96, 1.94, 34.47], [4.28, 0.24, 33.08], [0.58, 0.13, 33.09], [2.46, 0.2, 32.12], [0.5, 2.02, 48.9], [0.48, 4.01, 48.87], [3.99, 3.66, 48.87], [2.23, 3.83, 47.49], [5.74, 3.83, 47.49], [5.74, 2.01, 46.18], [5.73, 5.65, 46.18], [0.48, 2.02, 44.85], [0.48, 5.66, 44.86], [0.48, 3.84, 43.58], [3.99, 3.84, 43.58], [2.23, 3.84, 42.25], [5.74, 3.84, 42.25], [5.74, 2.02, 40.96], [5.74, 5.66, 40.96], [0.48, 2.02, 39.63], [0.48, 5.66, 39.63], [0.48, 3.84, 38.34], [3.99, 3.84, 38.34], [2.23, 3.83, 37.01], [5.74, 3.84, 37.02], [5.75, 2.02, 35.72], [5.78, 5.67, 35.76], [0.47, 1.99, 34.33], [0.46, 5.58, 34.35], [0.28, 3.75, 32.94], [3.88, 3.9, 33.38], [5.29, 3.69, 31.82]], "relaxed_positions_A": [[6.76, 3.64, 7.1], [2.44, 1.85, 8.25], [2.44, 5.42, 8.25], [4.46, 3.64, 8.37], [1.14, 7.28, 9.66], [5.97, 5.62, 9.37], [5.97, 1.66, 9.37], [3.54, 7.28, 10.68], [3.5, 3.64, 10.71], [1.05, 1.76, 11.74], [1.06, 5.52, 11.74], [5.92, 0.0, 11.78], [2.41, 3.64, 13.08], [4.59, 5.36, 13.08], [4.59, 1.92, 13.08], [0.0, 3.64, 14.17], [0.0, 0.0, 14.17], [2.42, 1.92, 15.26], [2.42, 5.36, 15.26], [4.6, 3.64, 15.26], [1.09, 0.0, 16.58], [5.92, 5.56, 16.59], [5.92, 1.72, 16.59], [3.5, 0.0, 17.68], [3.5, 3.64, 17.68], [1.09, 1.72, 18.76], [1.09, 5.56, 18.76], [5.92, 0.0, 18.77], [2.41, 3.64, 20.09], [4.59, 5.36, 20.09], [4.59, 1.92, 20.09], [0.0, 3.64, 21.18], [0.0, 0.0, 21.18], [2.42, 1.92, 22.27], [2.42, 5.36, 22.27], [4.6, 3.64, 22.27], [1.09, 0.0, 23.59], [5.92, 5.56, 23.59], [5.92, 1.72, 23.59], [3.5, 0.0, 24.68], [3.5, 3.64, 24.68], [1.09, 1.72, 25.77], [1.09, 5.56, 25.77], [5.92, 0.0, 25.77], [2.43, 3.63, 27.1], [4.73, 5.23, 27.05], [4.46, 1.83, 27.2], [0.04, 3.56, 28.24], [0.06, 0.11, 28.09], [2.46, 1.92, 29.66], [2.51, 5.75, 28.81], [4.55, 3.61, 29.53], [0.96, 7.14, 30.55], [5.83, 5.71, 30.33], [5.92, 1.57, 30.51], [2.25, 4.64, 31.33], [3.98, 5.67, 48.93], [3.96, 0.39, 48.9], [0.46, 0.04, 48.9], [5.72, 0.21, 47.52], [2.21, 0.21, 47.52], [2.22, 5.67, 46.21], [2.21, 2.03, 46.21], [3.96, 5.68, 44.88], [3.96, 2.03, 44.89], [3.96, 0.22, 43.61], [0.46, 0.22, 43.61], [5.72, 0.22, 42.28], [2.21, 0.22, 42.28], [2.21, 5.67, 40.99], [2.21, 2.03, 40.99], [3.96, 5.67, 39.66], [3.96, 2.04, 39.66], [3.96, 0.22, 38.37], [0.46, 0.22, 38.37], [5.73, 0.23, 37.05], [2.19, 0.21, 37.04], [2.19, 5.68, 35.74], [2.17, 2.02, 35.74], [4.0, 5.78, 34.49], [3.94, 1.98, 34.47], [4.25, 0.26, 33.09], [0.55, 0.16, 33.1], [2.45, 0.22, 32.08], [0.48, 2.04, 48.93], [0.46, 4.03, 48.9], [3.97, 3.68, 48.9], [2.21, 3.85, 47.52], [5.72, 3.85, 47.52], [5.72, 2.03, 46.21], [5.71, 5.67, 46.21], [0.46, 2.04, 44.88], [0.46, 5.67, 44.89], [0.46, 3.85, 43.61], [3.96, 3.85, 43.61], [2.21, 3.85, 42.28], [5.72, 3.85, 42.28], [5.72, 2.03, 40.99], [5.72, 5.67, 40.99], [0.46, 2.04, 39.66], [0.46, 5.67, 39.66], [0.46, 3.85, 38.37], [3.96, 3.85, 38.37], [2.21, 3.86, 37.03], [5.72, 3.85, 37.04], [5.73, 2.04, 35.75], [5.75, 5.69, 35.78], [0.45, 2.01, 34.34], [0.43, 5.61, 34.36], [0.24, 3.79, 32.97], [3.84, 3.92, 33.35], [5.25, 3.7, 31.8]], "largest_force_eV_per_A": 0.072}, "notes_on_the_results": {"warnings": ["The slab of RuIn₃ carries a field, by which its levels are put 0.28 eV lower at the interface than in its middle. The values are less sure for that.", "Alone, the slab of RuIn₃ has states deep in its gap, as a face that isn't fully reconstructed does. Its bare levels, the dipole and the work may therefore be far from a real surface's, and so may the line-up where the crystals hardly bond.", "BeSe's bare levels, and so the dipole, are those of its partly filled plane, and may be far from a real surface's. So may the line-up, where the crystals hardly bond.", "The joined cell has next to no gap in r²SCAN, so the offsets depend on how the states there are filled.", "The joined cell has rearranged, moving an atom of In in RuIn₃ by 1.6 Å, and another search could end elsewhere.", "Alone, the slab of RuIn₃ has rearranged, moving an atom of In by 3.6 Å. Its bare levels are that slab's, and the work is measured against it."]}, "run_times": ["structure search with the learned potential PET-MAD and D3 (112 atoms): 344 s on 16 vCPUs (AMD EPYC).", "r²SCAN+rVV10 potentials and edges of a bulk crystal in our DFT code, 2 runs (2 to 16 atoms): 5 to 7 s each on 16 vCPUs (AMD EPYC, Intel Xeon).", "HSE06 band edges of a bulk crystal in our DFT code (16 atoms): 5 s on 60 vCPUs (AMD EPYC).", "HSE06 band edges of a bulk crystal in our DFT code (2 atoms): 9 s on 16 vCPUs (AMD EPYC).", "r²SCAN+rVV10 relaxation of a slab in our DFT code, 5 runs (56 to 112 atoms): 30 to 214 s each on 16 vCPUs (AMD EPYC).", "r²SCAN+rVV10 single point of a slab in our DFT code, 5 runs (56 to 112 atoms): 60 to 208 s each on 16 vCPUs (AMD EPYC, Intel Xeon)."]}